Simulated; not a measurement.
{"formula": "Ac2InSbO7", "space_group": "Imma", "property": "Bader charges", "method": {"name": "r²SCAN, with Bader's analysis of the density", "program": "our DFT code", "known_error": "In our tests on over 100 crystals, our DFT code's and VASP's mean charges of an element differed by 0.01 e in the median, and by about 0.3 e at most, in perchlorates, where our DFT code's match a calculation with all the electrons."}, "notes": ["Sites are numbered by element in the order of the structure's list, and are given only where an element's atoms differ by 0.05 e or more.", "A Bader charge is not an oxidation state: in a salt it's usually smaller, and in an alloy it also counts how the atoms share the space.", "Our own script averages the atoms' charges, and gives any maximum of the density on a bond between two like atoms of a non-metal or metalloid to those atoms.", "The values leave out spin–orbit coupling.", "The remaining notes are on the crystal's structure and ground state.", "The gap in r²SCAN is typically 20 to 30% too narrow, by our tests."], "values": {"mean_charges_e": {"In": 1.98, "Ac": 2.29, "Sb": 3.01, "O": -1.37}, "charges_of_unlike_sites_e": {"O1": -1.36, "O2": -1.35, "O3": -1.46, "O4": -1.35}, "mean_basin_volumes_Å3": {"In": 12.4, "Ac": 21.0, "Sb": 9.5, "O": 14.4}}, "structure": {"cell": {"a": 7.692, "b": 7.804, "c": 10.987}, "sites": [["In", "4c", 0.25, 0.25, 0.25], ["Ac", "4a", 0, 0, 0], ["Ac", "4d", 0.25, 0.25, 0.75], ["Sb", "4b", 0, 0, 0.5], ["O", "4e", 0, 0.25, 0.1607], ["O", "4e", 0, 0.25, 0.5622], ["O", "4e", 0, 0.25, 0.8741], ["O", "16j", 0.1896, 0.0346, 0.3783]], "relaxed_in": "r²SCAN", "starting_structure": "a guess, made by putting other elements into another crystal's structure, and relaxing or resizing it with learned potentials"}, "ground_state": {"method": "r²SCAN", "program": "our DFT code", "energy_above_hull_meV_per_atom": 0, "magnetic_order": "none"}, "run_times": {"this_property": ["Our DFT code, r²SCAN single point with Bader charges (22 atoms, 5×5×5 k-mesh): 90 s on 4 vCPUs (Intel Xeon)."]}}